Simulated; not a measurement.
{"series": "Pairs of Sn on a site of Ga with a defect on a site of Ga in wurtzite GaN, at the charge 0", "what_changes": "the partner", "about": "These values are gathered from the members' own records, and the series may have further members that aren't given here. A pair of members is compared in the methods that have both. The methods disagree on it if two put it in opposite orders, each by more than any stated margin, and it's otherwise too close to tell if one is within that margin. Signs are counted likewise. A percentage is null where the mean size is within the margin. Agreement between methods doesn't show that they're right.", "quantities": [{"quantity": "the relaxation volume, in Å³", "methods_and_checks": ["Plane-wave PAW DFT, from supercells' stresses, with each method on its own lattice. Against measurements, and as a share of their mean size, HSE06 missed the volumes of 12 dopants in Si, Ge, GaAs and diamond by 20% on average, the pressure shifts of 16 levels in Si, Ge, GaAs and InP by 19%, and the traceless dipoles of 6 defects in Si and diamond by 26%, with every clear sign right. Most of those levels' shifts are largely the band's own. No other host was checked, and so no oxide or nitride."], "members": [{"member": "Be on a site of Ga", "HSE06": -1.2, "DD-r²SCAN": -0.8, "r²SCAN": -0.8}, {"member": "Ca on a site of Ga", "HSE06": 17.2, "DD-r²SCAN": 17.1, "r²SCAN": 17.5, "HSEsol": 16.7}, {"member": "Cd on a site of Ga", "HSE06": 14.7, "DD-r²SCAN": 14.7, "r²SCAN": 15.1, "HSEsol": 14.2}, {"member": "Fe on a site of Ga", "HSE06": 9.0, "DD-r²SCAN": 9.1, "r²SCAN": 9.5}, {"member": "Li on a site of Ga", "HSE06": 7.9, "DD-r²SCAN": 7.9, "r²SCAN": 7.3}, {"member": "Mg on a site of Ga", "HSE06": 8.9, "DD-r²SCAN": 8.9, "r²SCAN": 9.2}, {"member": "Mn on a site of Ga", "HSE06": 10.4, "DD-r²SCAN": 10.6, "r²SCAN": 10.4}, {"member": "Zn on a site of Ga", "HSE06": 8.0, "DD-r²SCAN": 7.9, "r²SCAN": 8.1}, {"member": "a vacancy of Ga", "HSE06": 8.5, "DD-r²SCAN": 8.2, "r²SCAN": 7.9}], "agreement": {"margin": 0.7, "all methods": {"on_each_member's_sign": {"agree": 9, "disagree": 0}, "on_each_pair's_order": {"agree": 30, "disagree": 0, "too_close_to_tell": 6}}, "DD-r²SCAN against HSE06": {"on_each_member's_sign": {"agree": 9, "disagree": 0}, "on_each_pair's_order": {"agree": 30, "disagree": 0, "too_close_to_tell": 6}, "mean_difference": 0.0222, "mean_absolute_difference_as_percent_of_the_mean_size": 1.4, "mean_absolute_difference_in_changes_between_members_as_percent_of_their_mean_size": 4.1}, "r²SCAN against HSE06": {"on_each_member's_sign": {"agree": 9, "disagree": 0}, "on_each_pair's_order": {"agree": 30, "disagree": 0, "too_close_to_tell": 6}, "mean_difference": 0.0889, "mean_absolute_difference_as_percent_of_the_mean_size": 3.7, "mean_absolute_difference_in_changes_between_members_as_percent_of_their_mean_size": 8.5}, "HSEsol against HSE06": {"on_each_member's_sign": {"agree": 2, "disagree": 0}, "on_each_pair's_order": {"agree": 1, "disagree": 0}, "mean_difference": -0.5, "mean_absolute_difference_as_percent_of_the_mean_size": 3.1, "mean_absolute_difference_in_changes_between_members_as_percent_of_their_mean_size": 0.0}}}]}